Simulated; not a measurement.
{"series": "Core-level shifts of the host's atoms around a guest on a site of O next to Sr on a site of Zr in monoclinic ZrO₂", "what_changes": "the guest and the charge, and with them at times the shape or the kind of site", "about": "These values are gathered from the members' own records, and the series may have further members that aren't given here. A pair of members is compared in the methods that have both. The methods disagree on it if two put it in opposite orders, each by more than any stated margin, and it's otherwise too close to tell if one is within that margin. Signs are counted likewise. A percentage is null where the mean size is within the margin. Agreement between methods doesn't show that they're right.", "quantities": [{"quantity": "the O 1s shift of any O that is bonded to H, or else of the defect's own O, or else of the one whose bonds it changes most, or if our count of bonds finds none, of the one within 5.5 Å that has the largest initial-state shift, against its own site in the perfect crystal (or, if it's on none, the mean of the sites), in eV", "methods_and_checks": ["Each is a ΔSCF shift in VASP, with a whole core hole, on r²SCAN's structure in a cell of 144 sites, and is positive for a higher binding energy. A small v is a vacancy. This method missed its lab check: r²SCAN's shifts of hosts' atoms were a mean 56% off those measured for the same bonds at surfaces, at interfaces and in films, mostly too large at charged defects and too small at neutral ones, and its shifts of guests were 89% off. That of Si–H in silicon had the wrong sign, and no metal's line was checked."], "members": [{"member": "C_O–Sr_Zr(+2)", "note": "The O is on or near a site of its own, 1.3 Å from the nearest part of the defect, and has 1 C at 1.31 Å, 2 Zr at 2.16 to 2.35 Å and 1 Sr at 2.40 Å. The empty site of O is of kind 2 of 2, which has 3 Zr at 2.05 to 2.16 Å in the perfect crystal.", "r²SCAN": 3.25, "HSE06": 3.35, "PBEsol": 3.12}, {"member": "C_O–Sr_Zr(-2)", "note": "The O is on or near a site of its own, 2.3 Å from the nearest part of the defect, and has 2 Zr at 1.96 to 2.07 Å and 1 Sr at 2.35 Å. The site of O that holds C is of kind 1 of 2, which has 4 Zr at 2.15 to 2.27 Å in the perfect crystal. Another O's initial-state shift in r²SCAN is the other way, +1.04 eV against this one's -0.94.", "r²SCAN": -0.92, "HSE06": -0.97, "PBEsol": -0.88}, {"member": "Cl_O–Sr_Zr(+3)", "note": "The O is on or near a site of its own, 1.7 Å from the nearest part of the defect, and has 1 Cl at 1.71 Å, 2 Zr at 2.17 to 2.39 Å and 1 Sr at 2.36 Å. The empty site of O is of kind 2 of 2, which has 3 Zr at 2.05 to 2.16 Å in the perfect crystal. With the hole the far atoms feel only part of the charge that they do of a hole in the perfect crystal (74% in r²SCAN and 75% in PBEsol). So some charge may have fallen towards that hole, or another final state may lie close by, and this shift is less sure.", "r²SCAN": 2.36, "HSE06": 2.54, "PBEsol": 2.22}, {"member": "F_O–Sr_Zr(-1)", "note": "The O is on or near a site of its own, 2.3 Å from the nearest part of the defect, and has 2 Zr at 1.95 to 2.05 Å and 1 Sr at 2.28 Å. The site of O that holds F is of kind 2 of 2, which has 3 Zr at 2.05 to 2.16 Å in the perfect crystal.", "r²SCAN": -0.58, "HSE06": -0.62, "PBEsol": -0.56}, {"member": "N_O–Sr_Zr(+3)", "note": "The O is on or near a site of its own, 1.3 Å from the nearest part of the defect, and has 1 N at 1.27 Å, 2 Zr at 2.27 to 2.60 Å and 1 Sr at 2.41 Å. The empty site of O is of kind 2 of 2, which has 3 Zr at 2.05 to 2.16 Å in the perfect crystal. With the hole the lowest empty level lies only 0.06 eV in r²SCAN and 0.05 eV in PBEsol above the highest filled one, at this k-point. So some charge may have fallen towards that hole, or another final state may lie close by, and this shift is less sure.", "r²SCAN": 4.53, "HSE06": 4.98, "PBEsol": 4.27}], "agreement": {"margin": 0.1, "all methods": {"on_each_member's_sign": {"agree": 5, "disagree": 0}, "on_each_pair's_order": {"agree": 10, "disagree": 0}}, "HSE06 against r²SCAN": {"on_each_member's_sign": {"agree": 5, "disagree": 0}, "on_each_pair's_order": {"agree": 10, "disagree": 0}, "mean_difference": 0.128, "mean_absolute_difference_as_percent_of_the_mean_size": 7.0, "mean_absolute_difference_in_changes_between_members_as_percent_of_their_mean_size": 8.3}, "PBEsol against r²SCAN": {"on_each_member's_sign": {"agree": 5, "disagree": 0}, "on_each_pair's_order": {"agree": 10, "disagree": 0}, "mean_difference": -0.094, "mean_absolute_difference_as_percent_of_the_mean_size": 5.1, "mean_absolute_difference_in_changes_between_members_as_percent_of_their_mean_size": 5.2}}}, {"quantity": "the Zr 3d shift of the defect's own Zr, or else of the one whose bonds it changes most, or if our count of bonds finds none, of the one within 5.5 Å that has the largest initial-state shift, against its own site in the perfect crystal (or, if it's on none, the mean of the sites), in eV", "methods_and_checks": ["Each is a ΔSCF shift in VASP, with a whole core hole, on r²SCAN's structure in a cell of 144 sites, and is positive for a higher binding energy. A small v is a vacancy. This method missed its lab check: r²SCAN's shifts of hosts' atoms were a mean 56% off those measured for the same bonds at surfaces, at interfaces and in films, mostly too large at charged defects and too small at neutral ones, and its shifts of guests were 89% off. That of Si–H in silicon had the wrong sign, and no metal's line was checked."], "members": [{"member": "C_O–Sr_Zr(0)", "note": "The Zr is on or near a site of its own, 2.2 Å from the nearest part of the defect, and has 6 O at 1.96 to 2.33 Å and 1 C at 2.18 Å. The empty site of O is of kind 2 of 2, which has 3 Zr at 2.05 to 2.16 Å in the perfect crystal.", "r²SCAN": -0.87, "HSE06": -0.92, "PBEsol": -0.79}, {"member": "Cl_O–Sr_Zr(-1)", "note": "The Zr is on or near a site of its own, 2.5 Å from the nearest part of the defect, and has 6 O at 2.04 to 2.22 Å and 1 Cl at 2.48 Å. The site of O that holds Cl is of kind 2 of 2, which has 3 Zr at 2.05 to 2.16 Å in the perfect crystal.", "r²SCAN": -0.24, "HSE06": -0.24, "PBEsol": -0.25}, {"member": "N_O–Sr_Zr(-1)", "note": "The Zr is on or near a site of its own, 2.1 Å from the nearest part of the defect, and has 6 O at 1.97 to 2.42 Å and 1 N at 2.13 Å. The empty site of O is of kind 2 of 2, which has 3 Zr at 2.05 to 2.16 Å in the perfect crystal.", "r²SCAN": -0.62, "HSE06": -0.64, "PBEsol": -0.59}], "agreement": {"margin": 0.1, "all methods": {"on_each_member's_sign": {"agree": 3, "disagree": 0}, "on_each_pair's_order": {"agree": 3, "disagree": 0}}, "HSE06 against r²SCAN": {"on_each_member's_sign": {"agree": 3, "disagree": 0}, "on_each_pair's_order": {"agree": 3, "disagree": 0}, "mean_difference": -0.0233, "mean_absolute_difference_as_percent_of_the_mean_size": 4.0, "mean_absolute_difference_in_changes_between_members_as_percent_of_their_mean_size": 7.9}, "PBEsol against r²SCAN": {"on_each_member's_sign": {"agree": 3, "disagree": 0}, "on_each_pair's_order": {"agree": 3, "disagree": 0}, "mean_difference": 0.0333, "mean_absolute_difference_as_percent_of_the_mean_size": 6.9, "mean_absolute_difference_in_changes_between_members_as_percent_of_their_mean_size": 14.3}}}]}